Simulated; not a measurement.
{"property": "nucleation of a metal on a surface: a small cluster, flat against heaped", "metal": "Ir", "atoms": 4, "substrate": "bare TiN(111), ending in Ti", "series": ["Ir clusters on bare TiN(111), ending in Ti, by the number of atoms", "Clusters of 4 atoms on bare TiN(111), ending in Ti, by the metal", "Clusters of 4 Ir atoms, by the substrate"], "slab": "The slab was cut from the bulk crystal, with 7 atomic layers, of which 4 are Ti. The lowest 3 are held at the bulk's places. A held layer of O covers its back. Its cell has 96 atoms. This slab's lowest state is magnetic in r²SCAN+rVV10, and more weakly so in RPBE, which wasn't checked against a measurement.", "method": "Plane-wave PAW DFT, with a dipole correction, a 3×3 k-mesh and 0.15 eV of Gaussian smearing, from which the energies are extrapolated to none. PBEsol (cutoff 510 eV) chose the structures. r²SCAN+rVV10 (570 eV) and RPBE (510 eV) relaxed those again wherever they give a value, with no wider search. All are on r²SCAN+rVV10's lattice. In the DFT code each final energy had a search for lower electronic states with collinear spins, which doesn't try every magnetic order. There is no spin–orbit, zero-point or thermal term, and no vibrations were calculated. The free atom is in each method's lowest state, which needn't be the real atom's.", "search": "The learned potentials PET-MAD-S v1.6.0 and PET-OMat-S v1.0.0 (with D3) and a third one relaxed 466 random, grown and altered starts, and any that split or came within 4.3 Å of its periodic image was dropped. PBEsol at 450 eV on a 2×2 k-mesh shifted off Γ began to relax 15 of their low structures, and went on with 4, of which 2 had the full settings. A potential also chose some of the relaxations' steps, but every structure here ends on DFT's own forces (at most 0.06 eV/Å, or 0.08 in the other relaxed methods).", "definitions": "A cluster is heaped if an atom sits on top of others, or stands over 1.2 Å above one and clearly further from the slab, so an upright one counts. Any other is called flat, and can be tilted, puckered or even three-dimensional. Either may be a saddle. One under which a bond of the slab has parted counts apart, as reacted. Reactions, alloying and defects weren't searched for. But for their difference, the energies are of the lower of flat and heaped, and a positive binding is a gain.", "known_errors": "This method missed our own marks against measurements. In r²SCAN+rVV10, dimers' binding on metals had a median error of 47% (0.09 eV; always guessing the measured median gives 34%), too strong in 6 of 14, with the right sign in 10 of 11 changes over 0.1 eV. Lone atoms' binding, nearly all on metals, had a median error of 26% (0.53 eV; always guessing the measured median gives 15%), too strong in 21 of 26, with the right sign in 48 of 62 changes over 0.1 eV. Whether the flat cluster of six is the lower gave the observed wetting in 50 of 59 pairs, and wrongly said 'wets' in 9 and 'does not wet' in 0, while guessing that metals alone are wetted gets 50. No nitride, silica or passivated face was among these. A search of twice the effort from another seed, on 25 random pairs of this sort, ended over 0.1 eV lower for 8 of 129 structures and as much higher for 1 (by at most 1.2 eV, or 11% of that one's binding against free atoms). It found 6 forms that the first hadn't, and missed 3. With a denser mesh (and a metal one layer thicker) or a wider sheet, the binding per atom of 12 clusters of four against free atoms moved by at most 0.09 eV (2%). Heaped less flat moved by at most 0.11 eV (10% of its mean size), but for one case whose new search missed the lowest heap, by 2.0 eV.", "doubts": ["Some of these results are doubtful; see the notes after them."], "energies_eV": {"heaped less flat, for the whole cluster (positive if flat is lower)": {"PBEsol": 3.4, "r²SCAN+rVV10": 3.55, "RPBE": 3.39}, "binding per atom, against lone adatoms": {"PBEsol": 0.05, "r²SCAN+rVV10": 0.15, "RPBE": 0.01}, "binding of the last atom, against a lone adatom": {"PBEsol": 0.08, "r²SCAN+rVV10": 0.29, "RPBE": 0.06}, "energy per atom over the bulk metal": {"PBEsol": -0.34, "r²SCAN+rVV10": -0.43, "RPBE": -0.71}, "binding per atom, against free atoms": {"PBEsol": 8.71, "r²SCAN+rVV10": 8.01, "RPBE": 7.24}, "binding against two clusters, of 2 and 2 atoms": {"PBEsol": 0.31, "r²SCAN+rVV10": 0.47, "RPBE": 0.27}}, "agreement_on_the_sign": {"heaped less flat, for the whole cluster (positive if flat is lower)": "all 3 methods agree", "binding per atom, against lone adatoms": "too close to tell, as a value is within 0.04 eV of zero"}, "structures_in_PBEsol": {"surface_cell_ang": [[10.35, 0.0], [-5.17, 8.96]], "flat": {"shape": "a line", "raised_atoms": 0, "distances_between_neighbours_ang": [2.84, 2.88, 2.88], "each_atom's_nearest_in_the_slab_ang": ["Ti 2.37, Ti 2.46, Ti 2.54", "Ti 2.36, Ti 2.41, Ti 2.54", "Ti 2.36, Ti 2.41, Ti 2.55", "Ti 2.37, Ti 2.46, Ti 2.54"], "heights_over_the_clean_slab's_highest_atom_but_H_ang": [1.83, 1.81, 1.81, 1.82], "largest_move_of_a_slab_atom_but_H_ang": 0.12, "bader_charge_e": -4.17, "atoms'_Hirshfeld_moments_muB": [0.0, 0.0, 0.0, 0.0], "moment_of_the_cell_muB": 0.0, "work_function_eV": 4.32, "binding_within_the_cluster_lifted_off_and_frozen_eV": 7.77, "binding_of_that_frozen_cluster_to_the_slab_eV": 27.09, "distance_to_its_periodic_image_ang": 5.2, "atoms_from_its_middle_ang": ["Ir -1.24 -0.68 0.01", "Ir -3.71 -2.17 -0.01", "Ir 3.73 2.12 -0.01", "Ir 1.21 0.73 0.01"], "nearest_slab_atoms_ang": ["Ti 4.67 0.88 -1.79", "Ti -3.09 -3.60 -1.79", "Ti 2.07 -0.60 -1.76", "Ti -0.52 -2.09 -1.75", "Ti 2.12 2.28 -1.79", "Ti -3.03 -0.70 -1.79", "Ti -0.46 0.80 -1.80", "Ti -5.55 -2.14 -1.75", "Ti 4.64 3.74 -1.75", "N 2.97 0.82 -2.95", "N -2.20 -2.16 -2.95", "N 0.38 -0.66 -2.95"]}, "heaped": {"shape": "three-dimensional", "raised_atoms": 1, "distances_between_neighbours_ang": [2.39, 2.49, 2.49, 2.98], "each_atom's_nearest_in_the_slab_ang": ["Ti 2.40, Ti 2.45, Ti 2.47", "Ti 2.37, Ti 2.39, Ti 2.65", "Ti 3.39", "Ti 2.37, Ti 2.39, Ti 2.66"], "heights_over_the_clean_slab's_highest_atom_but_H_ang": [1.84, 1.81, 3.23, 1.81], "largest_move_of_a_slab_atom_but_H_ang": 0.26, "bader_charge_e": -3.47, "atoms'_Hirshfeld_moments_muB": [0.0, 0.0, 0.0, 0.0], "moment_of_the_cell_muB": 0.0, "work_function_eV": 4.65, "binding_within_the_cluster_lifted_off_and_frozen_eV": 12.66, "binding_of_that_frozen_cluster_to_the_slab_eV": 18.78, "distance_to_its_periodic_image_ang": 7.1, "atoms_from_its_middle_ang": ["Ir 1.07 1.88 -0.33", "Ir 0.70 -1.77 -0.36", "Ir 0.11 0.18 1.05", "Ir -1.88 -0.29 -0.36"], "nearest_slab_atoms_ang": ["Ti -0.77 -1.35 -2.17", "Ti -3.36 0.15 -2.19", "Ti 1.82 -2.84 -2.19", "Ti 1.81 3.13 -2.24", "Ti -0.75 1.54 -1.93", "Ti 1.71 0.11 -1.93", "N -2.53 -1.34 -3.35", "N 0.11 -2.87 -3.35", "N 0.08 3.12 -3.28", "N 2.66 1.63 -3.27", "Ti -3.33 -2.76 -2.15", "Ti -0.72 -4.27 -2.15"]}}, "lone_adatom": {"binding_against_the_free_atom_eV": {"PBEsol": 8.66, "r²SCAN+rVV10": 7.86, "RPBE": 7.23}, "in_PBEsol": {"each_atom's_nearest_in_the_slab_ang": ["Ti 2.41, Ti 2.41, Ti 2.41"], "heights_over_the_clean_slab's_highest_atom_but_H_ang": [1.8], "largest_move_of_a_slab_atom_but_H_ang": 0.09, "bader_charge_e": -1.21, "atoms'_Hirshfeld_moments_muB": [0.0], "moment_of_the_cell_muB": 2.6, "work_function_eV": 4.46}}, "free_atom's_unpaired_electrons": {"PBEsol": 3.0, "r²SCAN+rVV10": 3.0, "RPBE": 3.0}, "bulk_metal_cohesive_energy_eV": {"PBEsol": 8.38, "r²SCAN+rVV10": 7.58, "RPBE": 6.53}, "clean_slab_in_PBEsol": {"work_function_eV": 4.6}, "other_runs": "Those of the lone adatom, the clean slab and the other references are in this pair's record of two atoms, and each smaller cluster's in its own.", "notes_on_the_results": {"doubts": ["Under the lone adatom, the slab's own moment changed by -5 μB in PBEsol.", "Under the flat cluster of 3, the slab's own moment changed by -7 μB in PBEsol.", "Under the flat cluster, the slab's own moment changed by -7 μB in PBEsol.", "Under the heaped cluster, the slab's own moment changed by -7 μB in PBEsol.", "With 4 Ir a learned potential gave a lower structure that came too near its periodic image, such as an endless chain, so a larger cell may hold a lower and longer shape.", "The program questioned the state or energy of the lone adatom in PBEsol (unconfirmed_state), the lone adatom in r²SCAN+rVV10 (unconfirmed_state), the heaped cluster in r²SCAN+rVV10 (unconfirmed_state) and the heaped cluster in RPBE (unconfirmed_state).", "The clean slab is magnetic in PBEsol, r²SCAN+rVV10 and RPBE, which may be an artefact, and the energies there include whatever of that magnetism the metal quenches."]}, "run_times": ["relaxations with a learned potential, and not DFT, 4 runs (100 atoms): 2 to 19 s each on one shared H100.", "search for a cluster's structures on the learned potential PET-MAD-S v1.6.0 (100 atoms): 550 s on 8 vCPUs (AMD EPYC).", "search for a cluster's structures on the learned potential PET-OMat-S v1.0.0 (100 atoms): 708 s on 8 vCPUs (AMD EPYC).", "PBEsol points of a first look at a cluster, in the DFT code, 8 runs (100 atoms): 117 to 255 s each on 16 vCPUs (AMD EPYC, Intel Xeon).", "PBEsol points of a first look at a cluster (first steps chosen on PET-MAD-S v1.6.0, corrected to them), in the DFT code, 4 runs (100 atoms): 210 to 272 s each on 16 vCPUs (AMD EPYC, Intel Xeon).", "PBEsol points of a first look at a cluster (first steps chosen on PET-OMat-S v1.0.0, corrected to them), in the DFT code, 3 runs (100 atoms): 171 to 378 s each on 16 vCPUs (AMD EPYC, Intel Xeon).", "PBEsol points that relax a cluster, in the DFT code (100 atoms): 71 s on 16 vCPUs (AMD EPYC).", "PBEsol points that relax a cluster (first steps chosen on PET-MAD-S v1.6.0, corrected to them), in the DFT code, 2 runs (100 atoms): 125 to 184 s each on 16 vCPUs (AMD EPYC).", "PBEsol points that relax a cluster, with the search for lower states (first steps chosen on PET-OMat-S v1.0.0, corrected to them), in the DFT code (100 atoms): 526 s on 32 vCPUs (Intel Xeon).", "PBEsol points that relax a cluster, with the search for lower states, in the DFT code (100 atoms): 476 s on 32 vCPUs (Intel Xeon).", "r²SCAN+rVV10 points that relax a cluster, with the search for lower states (first steps chosen on PET-OMat-S v1.0.0, corrected to them), in the DFT code (100 atoms): 918 s on 32 vCPUs (Intel Xeon).", "RPBE points that relax a cluster, with the search for lower states (first steps chosen on PET-OMat-S v1.0.0, corrected to them), in the DFT code (100 atoms): 377 s on 32 vCPUs (AMD EPYC).", "PBEsol single points of a cluster lifted off its slab, with the search for lower states, in the DFT code, 2 runs (4 atoms): 89 to 220 s each on 8 vCPUs (AMD EPYC).", "r²SCAN+rVV10 points that relax a cluster, with the search for lower states, in the DFT code (100 atoms): 2,222 s on 32 vCPUs (AMD EPYC).", "RPBE points that relax a cluster, with the search for lower states, in the DFT code (100 atoms): 1,037 s on 32 vCPUs (AMD EPYC)."]}